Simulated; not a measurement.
{"material": "Fm-3m SrSe(100) on Pnma Sr₃SiO(010)", "family": "junctions of semiconductors and insulators", "design": {"substrate": "Sr3SiO", "film": "SrSe", "fit": 1}, "method": "One abrupt interface between two stoichiometric slabs in vacuum, at 0 K, with the film strained to the substrate. Indices are on the axes of each space group's standard setting. Each crystal was relaxed beforehand in r²SCAN+rVV10 in VASP. The learned potential PET-MAD ranked its faces and endings, and with D3 chose the arrangement, and but for magnetic metals and some other magnets set the film's thinning and inner displacements and each slab's far face, which DFT holds as they are. r²SCAN+rVV10 in our DFT code (PAW, 480 eV, dipole correction) relaxed up to 6 Å on each side of the interface, and the same atoms of each slab alone, for up to three pairs of endings. The values are those of the pair with the highest work of separation less the cost of its two cuts, which is the potential's less what the bare slabs gain in DFT. Band edges are those of the unstrained bulk crystals in HSE06, plus any spin–orbit shift from r²SCAN in VASP, lined up by the atoms' potentials in each slab's middle, and followed to the interface along any field there.", "check_against_measurements": {"summary": "The valence offsets were compared with published measurements on 103 pairs, whatever face was measured, and the conduction offsets on 40, many of them derived from measured gaps. They were 0.91 and 0.93 eV off (root mean square). Half of the valence offsets were within 0.38 eV, but 19 missed by over 1 eV, and the worst by 3.9 eV. Sorted afterwards, those with a face that is said to be made neutral by a partly filled plane, or with a warning of a field, did no better than predicting no change, and those with a gap of over 6 eV were about 1.2 eV off. The work and the dipole are unchecked. About a fifth of the library was added after this comparison: most of its magnets, ordered alloys and semimetals, every crystal of over 24 atoms, and those with Pr, Nd or a noble gas.", "properties": {"valence offset": {"bar": "missed, with a mean error in a change of 0.92 eV, against a bar of 0.35 and 1.76 for predicting no change", "least_change_taken_as_resolved": "0.95 eV"}, "conduction offset": {"bar": "missed, with a mean error in a change of 0.70 eV, against a bar of 0.35 and 1.42 for predicting no change", "least_change_taken_as_resolved": "0.95 eV"}}}, "known_limit": "Our DFT code often warns that a k-mesh, which is shifted off Γ, lacks the crystal's symmetry. For 107 bulk crystals with that warning, the HSE06 gaps were within 0.1 eV of VASP's. Its effect on the slabs is untested.", "warnings": ["Nothing tests how far the two crystals would react in time, or whether this interface could be grown. Other faces, endings or oxygen contents can give very different values."], "caution": "Some of these results are doubtful; see the notes after them.", "substrate": {"formula": "Sr3SiO", "space_group": "Pnma", "lattice_lengths_A": [7.107, 10.057, 7.12], "face": "(010)", "cells_in_the_ending": 1, "outer_planes_before_relaxing": "Sr₂O, Sr₂Si₂ at 2.5 Å (the cut goes through a plane of Sr₄O₂, and leaves it partly filled, with Sr₂O)", "on_the_relaxed_bare_face": "each element's outermost atom lies at a depth of 0.0 Å for Sr, 0.1 Å for O and 2.3 Å for Si", "hse06_gap_eV": 0.68, "r2scan_rvv10_gap_without_spin_orbit_coupling_eV": 0.47, "spin_orbit_coupling_included": true, "bare_ionisation_energy_eV": 2.16, "bare_electron_affinity_eV": 1.48}, "film": {"formula": "SrSe", "space_group": "Fm-3m", "lattice_lengths_A": [6.251, 6.251, 6.251], "face": "(100)", "cells_in_the_ending": 1, "outer_planes_before_relaxing": "SrSe, SrSe at 3.1 Å", "on_the_relaxed_bare_face": "each element's outermost atom lies at a depth of 0.0 Å for Se and 0.1 Å for Sr", "note": "The lattice lengths are the unstrained crystal's, and the bare levels the strained film's.", "hse06_gap_eV": 2.94, "r2scan_rvv10_gap_without_spin_orbit_coupling_eV": 2.6, "spin_orbit_coupling_included": true, "bare_ionisation_energy_eV": 4.99, "bare_electron_affinity_eV": 2.05}, "fit": "5 cells of SrSe(100) on 2 of Sr₃SiO(010), with [01-3] along [10-1], in 101.2 Å² and 160 atoms; the film is strained by +1.9% and +1.7% in the plane and −0.3% along its normal", "values": {"valence_offset_eV": -2.97, "conduction_offset_eV": -0.71, "work_of_separation_J_per_m2": 0.69, "shortest_distance_across_A": 2.37, "interface_dipole_eV": -0.13, "alignment": "a broken gap (type III), with the lower conduction edge in SrSe and the higher valence edge in Sr₃SiO"}, "standard_errors": {"valence_offset_eV": 0.2, "conduction_offset_eV": 0.2, "interface_dipole_eV": 0.2}, "definitions": {"valence_offset_eV": "The film's valence edge less the substrate's.", "conduction_offset_eV": "The film's conduction edge less the substrate's.", "work_of_separation_J_per_m2": "The energy to part the interface into two relaxed slabs, with the film still strained.", "shortest_distance_across_A": "The shortest distance between an atom of the substrate and one of the film.", "interface_dipole_eV": "How far joining raises the film's levels against the substrate's, from where a common vacuum level puts them.", "standard_errors": "Rough allowances for tied endings, a field in a slab, charge in r²SCAN's bands or a semimetal's gap on the k-mesh. They aren't statistical, and leave out the method's own error."}, "search": ["the learned potential PET-MAD, with D3's dispersion, relaxed 32 placings, and has a work of separation of 0.76 J/m² for this one", "Sr₃SiO ends, before relaxing and in one cell of its face, in Sr₂O, Sr₂Si₂ at 2.5 Å (the cut goes through a plane of Sr₄O₂, and leaves it partly filled, with Sr₂O)", "SrSe ends, before relaxing and in one cell of its face, in SrSe, SrSe at 3.1 Å"], "other_endings": [], "bonding": "shortest distance across 2.37 Å (Sr–O, the film's atom first); contacts within 1.17 times their covalent radii and 0.7 Å of both atoms' shortest: Sr–O 2.0 per nm² at 2.37–2.40 Å, Se–Sr 4.9 per nm² at 3.05–3.25 Å", "structure": {"cell_A": [[7.107, 7.12, 0.0], [-7.107, 7.12, 0.0], [0.0, 0.0, 56.0]], "symbols": "O Sr Sr Sr Sr Si Si Sr Sr O O Sr Sr Sr Sr Si Si Sr Sr O O Sr Sr Sr Sr Si Si Sr Sr O O Sr Sr Sr Sr Si Si Sr Sr O O Sr Sr Sr Sr Si Si Sr Sr O O Sr Sr Sr Sr Si Si Sr Sr O O Sr Sr Sr Sr Si Si Sr Sr O O Sr Sr Sr Sr Si Si Sr Sr O O Sr Sr Sr Sr Si Si Sr Sr O O Sr Sr Sr Sr Si Si Sr Sr O Sr Se Sr Se Sr Se Sr Se Sr Se Sr Se Sr Se Sr Se Sr Se Sr Se Sr Se Sr Se Sr Se Sr Se Sr Se Sr Se Sr Se Sr Se Sr Se Sr Se Sr Se Sr Se Sr Se Sr Se Sr Se Sr Se Sr Se Sr Se Sr Se Sr Se", "substrate_atoms": 100, "positions_from_the_learned_potential_A": [[3.63, 3.91, 6.5], [2.03, 5.37, 6.75], [-1.62, 12.12, 6.7], [-0.09, 7.72, 8.81], [-3.64, 9.92, 8.54], [3.83, 6.9, 8.85], [0.22, 3.66, 8.88], [-1.59, 12.23, 10.97], [1.99, 5.5, 10.96], [0.02, 0.05, 11.29], [-3.54, 10.63, 11.35], [1.6, 1.99, 11.63], [-1.99, 8.7, 11.63], [0.04, 6.72, 13.83], [3.6, 3.96, 13.83], [-3.67, 7.15, 13.83], [-0.12, 10.66, 13.83], [-1.95, 8.72, 16.05], [1.6, 1.96, 16.05], [3.55, 3.56, 16.34], [0.0, 0.0, 16.34], [1.95, 5.52, 16.63], [-1.6, 12.28, 16.63], [-0.04, 7.52, 18.86], [-3.6, 10.28, 18.86], [3.67, 7.1, 18.86], [0.12, 3.58, 18.86], [-1.6, 12.28, 21.08], [1.95, 5.52, 21.08], [0.0, 0.0, 21.37], [3.55, 3.56, 21.37], [1.6, 1.96, 21.66], [-1.95, 8.72, 21.66], [0.04, 6.72, 23.89], [3.6, 3.96, 23.89], [-3.67, 7.15, 23.89], [-0.12, 10.66, 23.89], [-2.01, 8.76, 26.25], [1.64, 1.9, 26.32], [-3.58, 10.64, 26.22], [-0.02, 14.16, 26.47], [1.86, 5.26, 26.76], [-1.69, 12.17, 26.67], [0.22, 7.74, 28.82], [1.68, 2.2, 30.74], [3.57, 7.15, 28.4], [-0.12, 3.38, 28.59], [-2.05, 10.03, 30.82], [2.86, 6.1, 31.05], [2.99, 3.88, 31.61], [-3.48, 3.91, 6.5], [-5.08, 5.37, 6.75], [-1.62, 5.0, 6.7], [-0.09, 0.6, 8.81], [3.47, 9.92, 8.54], [-3.28, 6.9, 8.85], [0.22, 10.78, 8.88], [-1.59, 5.11, 10.97], [-5.12, 5.5, 10.96], [0.02, 7.17, 11.29], [3.57, 10.63, 11.35], [1.6, 9.11, 11.63], [5.12, 8.7, 11.63], [0.04, 13.84, 13.83], [-3.51, 3.96, 13.83], [3.44, 7.15, 13.83], [-0.12, 3.54, 13.83], [5.15, 8.72, 16.05], [1.6, 9.08, 16.05], [3.55, 10.68, 16.34], [0.0, 7.12, 16.34], [-5.15, 5.52, 16.63], [-1.6, 5.16, 16.63], [-0.04, 0.4, 18.86], [3.51, 10.28, 18.86], [-3.44, 7.1, 18.86], [0.12, 10.71, 18.86], [-1.6, 5.16, 21.08], [-5.15, 5.52, 21.08], [0.0, 7.12, 21.37], [3.55, 10.68, 21.37], [1.6, 9.08, 21.66], [5.15, 8.72, 21.66], [0.04, 13.84, 23.89], [-3.51, 3.96, 23.89], [3.44, 7.15, 23.89], [-0.12, 3.54, 23.89], [5.23, 8.77, 26.06], [1.71, 9.03, 26.06], [-3.53, 3.6, 26.37], [-0.02, 7.16, 26.44], [-5.13, 5.48, 26.84], [-1.66, 5.23, 26.68], [6.62, 7.17, 28.93], [3.78, 10.06, 29.09], [-3.3, 7.2, 29.29], [0.3, 10.84, 28.86], [-1.33, 5.17, 30.86], [2.1, 12.03, 31.14], [-3.0, 3.69, 31.41], [-0.63, 5.64, 49.42], [0.79, 8.49, 49.5], [0.78, 8.49, 46.4], [-0.63, 5.64, 46.37], [-0.63, 5.64, 43.28], [0.79, 8.48, 43.28], [0.79, 8.48, 40.16], [-0.63, 5.64, 40.16], [-0.63, 5.58, 37.06], [0.78, 8.46, 37.06], [0.8, 8.5, 34.07], [-0.56, 5.64, 33.84], [2.21, 11.34, 49.42], [-3.48, 7.06, 49.5], [-3.48, 7.07, 46.4], [2.21, 11.34, 46.37], [2.21, 11.33, 43.28], [-3.48, 7.06, 43.28], [-3.48, 7.06, 40.16], [2.21, 11.33, 40.16], [2.23, 11.34, 37.13], [-3.47, 7.08, 37.04], [-3.41, 7.09, 34.05], [2.02, 11.45, 34.11], [0.79, 1.37, 49.42], [2.21, 4.22, 49.5], [2.2, 4.22, 46.4], [0.79, 1.37, 46.37], [0.79, 1.36, 43.28], [2.21, 4.21, 43.28], [2.21, 4.21, 40.16], [0.79, 1.36, 40.16], [0.75, 1.4, 37.05], [2.22, 4.2, 37.04], [2.35, 4.06, 33.96], [0.8, 1.31, 33.73], [3.63, 7.06, 49.42], [-2.06, 2.79, 49.5], [-2.06, 2.79, 46.4], [3.63, 7.06, 46.37], [3.63, 7.06, 43.28], [-2.06, 2.79, 43.28], [-2.06, 2.79, 40.16], [3.63, 7.06, 40.16], [3.62, 7.09, 37.09], [-2.07, 2.79, 36.93], [-2.35, 2.87, 33.57], [3.58, 7.06, 33.9], [-2.06, 9.91, 49.42], [-0.63, 12.76, 49.5], [-0.64, 12.76, 46.4], [-2.05, 9.91, 46.37], [-2.06, 9.91, 43.28], [-0.63, 12.76, 43.28], [-0.63, 12.76, 40.16], [-2.06, 9.91, 40.16], [-2.04, 9.91, 37.12], [-0.66, 12.8, 37.08], [-0.72, 12.84, 34.12], [-1.91, 9.86, 34.01]], "relaxed_positions_A": [[3.63, 3.91, 6.5], [2.03, 5.37, 6.75], [-1.62, 12.12, 6.7], [-0.09, 7.72, 8.81], [-3.64, 9.92, 8.54], [3.83, 6.9, 8.85], [0.22, 3.66, 8.88], [-1.59, 12.23, 10.97], [1.99, 5.5, 10.96], [0.02, 0.05, 11.29], [-3.54, 10.63, 11.35], [1.6, 1.99, 11.63], [-1.99, 8.7, 11.63], [0.04, 6.72, 13.83], [3.6, 3.96, 13.83], [-3.67, 7.15, 13.83], [-0.12, 10.66, 13.83], [-1.95, 8.72, 16.05], [1.6, 1.96, 16.05], [3.55, 3.56, 16.34], [0.0, 0.0, 16.34], [1.95, 5.52, 16.63], [-1.6, 12.28, 16.63], [-0.04, 7.52, 18.86], [-3.6, 10.28, 18.86], [3.67, 7.1, 18.86], [0.12, 3.58, 18.86], [-1.6, 12.28, 21.08], [1.95, 5.52, 21.08], [0.0, 0.0, 21.37], [3.55, 3.56, 21.37], [1.6, 1.96, 21.66], [-1.95, 8.72, 21.66], [0.04, 6.72, 23.89], [3.6, 3.96, 23.89], [-3.67, 7.15, 23.89], [-0.12, 10.66, 23.89], [-1.97, 8.8, 26.2], [1.69, 1.87, 26.32], [-3.58, 10.64, 26.21], [-0.03, 14.16, 26.46], [1.82, 5.23, 26.73], [-1.75, 12.2, 26.66], [0.21, 7.71, 28.76], [1.68, 2.2, 30.73], [3.54, 7.2, 28.29], [-0.13, 3.4, 28.61], [-2.09, 9.98, 30.8], [2.96, 6.09, 30.98], [2.99, 3.88, 31.62], [-3.48, 3.91, 6.5], [-5.08, 5.37, 6.75], [-1.62, 5.0, 6.7], [-0.09, 0.6, 8.81], [3.47, 9.92, 8.54], [-3.28, 6.9, 8.85], [0.22, 10.78, 8.88], [-1.59, 5.11, 10.97], [-5.12, 5.5, 10.96], [0.02, 7.17, 11.29], [3.57, 10.63, 11.35], [1.6, 9.11, 11.63], [5.12, 8.7, 11.63], [0.04, 13.84, 13.83], [-3.51, 3.96, 13.83], [3.44, 7.15, 13.83], [-0.12, 3.54, 13.83], [5.15, 8.72, 16.05], [1.6, 9.08, 16.05], [3.55, 10.68, 16.34], [0.0, 7.12, 16.34], [-5.15, 5.52, 16.63], [-1.6, 5.16, 16.63], [-0.04, 0.4, 18.86], [3.51, 10.28, 18.86], [-3.44, 7.1, 18.86], [0.12, 10.71, 18.86], [-1.6, 5.16, 21.08], [-5.15, 5.52, 21.08], [0.0, 7.12, 21.37], [3.55, 10.68, 21.37], [1.6, 9.08, 21.66], [5.15, 8.72, 21.66], [0.04, 13.84, 23.89], [-3.51, 3.96, 23.89], [3.44, 7.15, 23.89], [-0.12, 3.54, 23.89], [5.27, 8.82, 26.04], [1.76, 8.99, 26.02], [-3.55, 3.6, 26.36], [-0.02, 7.16, 26.42], [-5.19, 5.44, 26.78], [-1.7, 5.26, 26.64], [6.62, 7.22, 28.88], [3.76, 10.09, 29.06], [-3.34, 7.19, 29.24], [0.25, 10.86, 28.91], [-1.34, 5.2, 30.85], [2.09, 12.08, 31.12], [-3.02, 3.74, 31.4], [-0.65, 5.63, 49.41], [0.77, 8.48, 49.49], [0.77, 8.48, 46.39], [-0.65, 5.63, 46.36], [-0.65, 5.63, 43.27], [0.77, 8.48, 43.27], [0.77, 8.48, 40.15], [-0.65, 5.63, 40.15], [-0.64, 5.57, 37.01], [0.78, 8.46, 37.07], [0.79, 8.49, 34.02], [-0.59, 5.63, 33.85], [2.19, 11.33, 49.41], [-3.49, 7.06, 49.49], [-3.5, 7.06, 46.39], [2.19, 11.33, 46.36], [2.19, 11.33, 43.27], [-3.49, 7.05, 43.27], [-3.49, 7.05, 40.15], [2.19, 11.33, 40.15], [2.21, 11.32, 37.1], [-3.49, 7.07, 37.06], [-3.43, 7.07, 34.03], [2.03, 11.42, 34.1], [0.77, 1.36, 49.41], [2.19, 4.21, 49.49], [2.19, 4.21, 46.39], [0.77, 1.36, 46.36], [0.77, 1.36, 43.27], [2.19, 4.2, 43.27], [2.19, 4.2, 40.15], [0.77, 1.36, 40.15], [0.74, 1.39, 36.99], [2.21, 4.19, 37.05], [2.31, 4.07, 33.91], [0.79, 1.27, 33.71], [3.61, 7.06, 49.41], [-2.07, 2.78, 49.49], [-2.08, 2.79, 46.39], [3.62, 7.06, 46.36], [3.61, 7.05, 43.27], [-2.07, 2.78, 43.27], [-2.07, 2.78, 40.15], [3.61, 7.05, 40.15], [3.61, 7.08, 37.05], [-2.08, 2.78, 36.97], [-2.33, 2.84, 33.48], [3.58, 7.04, 33.89], [-2.07, 9.9, 49.41], [-0.65, 12.75, 49.49], [-0.66, 12.75, 46.39], [-2.07, 9.9, 46.36], [-2.07, 9.9, 43.27], [-0.65, 12.75, 43.27], [-0.65, 12.75, 40.15], [-2.07, 9.9, 40.15], [-2.06, 9.9, 37.09], [-0.67, 12.78, 37.09], [-0.72, 12.78, 34.08], [-1.94, 9.84, 34.01]], "largest_force_eV_per_A": 0.027}, "notes_on_the_results": {"warnings": ["Sr₃SiO's bare levels, and so the dipole, are those of its partly filled plane, and may be far from a real surface's. So may the line-up, where the crystals hardly bond.", "In r²SCAN's narrower gaps the two crystals' bands overlap, so charge that passes between them may make the offsets too small.", "The joined cell has rearranged, moving an atom of Sr in Sr₃SiO by 2.7 Å, and another search could end elsewhere.", "The crystals have begun to react or mix, and the values include that. These atoms have lost at least half of their shortest bonds to their own crystal, and are bonded to the other: 1 Sr of Sr₃SiO (from O to Se).", "Alone, the slab of Sr₃SiO has rearranged, moving an atom of Sr by 2.7 Å. Its bare levels are that slab's, and the work is measured against it."]}, "run_times": ["structure search with the learned potential PET-MAD and D3 (160 atoms): 192 s on 16 vCPUs (Intel Xeon).", "r²SCAN+rVV10 potentials and edges of a bulk crystal in our DFT code, 2 runs (2 to 20 atoms): 7 to 8 s each on 16 vCPUs (AMD EPYC, Intel Xeon).", "HSE06 band edges of a bulk crystal in our DFT code (20 atoms): 11 s on 60 vCPUs (AMD EPYC).", "HSE06 band edges of a bulk crystal in our DFT code (2 atoms): 6 s on 16 vCPUs (AMD EPYC).", "r²SCAN+rVV10 relaxation of a slab in our DFT code, 3 runs (60 to 160 atoms): 31 to 782 s each on 16 vCPUs (Intel Xeon).", "r²SCAN+rVV10 single point of a slab in our DFT code, 3 runs (60 to 160 atoms): 34 to 209 s each on 16 vCPUs (Intel Xeon)."]}